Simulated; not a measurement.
{"title": "H dissolved in fcc Co, between its sites and at its vacancies", "series": ["H in elemental metals, at vacancies", "H in elemental metals, between the sites", "Light impurities in fcc Co, at vacancies", "Light impurities in fcc Co, between the sites"], "method": "Plane-wave PAW DFT in VASP 6.6.1, in a neutral periodic cell of the ideal crystal, of fixed size, with no spin–orbit coupling. The crystal is treated as wholly ferromagnetic, even above its Curie point, and RPBE leads since r²SCAN overstates such metals' magnetism. No other magnetic order was tried. The learned potentials PET-OMat-S 1.0 and PET-MAD-S 1.6 proposed structures and shaped the optimiser's steps, and give none of the values. RPBE relaxed them with quicker settings: a coarse 2×2×2 k-mesh, a smearing of 0.2 eV, a cutoff of 400 eV, and softer PAW datasets, some with fewer semicore shells. Those also gave the guest's force constants, by central differences with the host held still. Its final energies are single points at 500 eV, with the recommended or harder datasets, on a 6×6×6 mesh in the coarse mesh's density (Harris's energy), extrapolated from a smearing of 0.1 eV to none. For those each structure was given any symmetry that it had within 0.1 Å, and stretched to those datasets' lattice, which was relaxed at 800 eV. r²SCAN and PBEsol gave single points at those structures on the coarse mesh, stretched to each one's own lattice, and take RPBE's correction for the mesh and its force constants. Each relaxed its own gases and elements.", "search": "Each potential relaxed the guest from starts all over the crystal and within 2.8 Å of each vacancy, and shook the lowest forms. RPBE screened the unlike low ones by single points, and relaxed the likeliest. A lower form can be missed, and the guest meets no other defect or guest. Twenty random cases were searched again, harder and from another seed but with the same potentials. They gave no lower interstitial, and one trap that was 0.04 eV lower. ", "definitions": "A solution energy is that of putting one guest atom in the crystal, in the lowest form found, and is positive where that costs energy. It's static unless it has the zero-point energies, of the guest and the gas alone. At a vacancy the guest may take the empty site or lie beside it, and the removed atom joins the host. A binding energy is that gained when an interstitial guest meets a vacancy that is already there. A solubility is the guests per host atom in equilibrium with 1 bar of each named gas, for an ideal gas and guests that don't meet. Above about −2 it only says how far the guest's activity must fall for the solution to be dilute, and any compound that the guest forms with the host would cap it. Values at a temperature count the guest's own harmonic vibrations and its equivalent places, but not the host's vibrations, expansion, melting or changes of phase, which can be worth a decade or two. A relaxation volume is the defect's swelling of the crystal at a fixed shape: the rise in the cell's pressure times its volume, over the bulk modulus for an even scaling of the perfect crystal. A free crystal's can differ much where the crystal is anisotropic or its atoms shift under pressure, and a small one even in sign. The strain energy is roughly what the even swelling would release, and hasn't been taken off.", "known_errors": "The main method was set against measurements of hydrogen in metals: 12 heats of solution were off by 24% on average (0.11 eV, at worst 0.29, and 4 too high), and their changes between hosts by 29%, with the right sign in 52 of the 53 large ones; 4 solubilities were off by 0.6 decades on average (at worst 0.8, and 1 too high); 6 vacancies' binding or dissociation energies were off by 10% on average (0.07 eV, at worst 0.13, and 4 too high), and their changes between hosts by 17%, with the right sign in 13 of the 13 large ones. That met our marks for the heats of solution, solubilities and vacancies' binding or dissociation energies. Any other quantity here is unchecked. In tests, a still finer mesh moved solution and binding energies by up to 0.07 eV (6%) in eight cases, harder datasets at 600 eV by up to 0.04 eV (1%) in six, and a self-consistent density moved five solution energies by up to 0.03 eV (1%). Seventeen metals' vacancies were within 3% of a second program's. The fine mesh's own correction can be 0.6 eV (20 to 60%), so the other methods, which borrow it, aren't wholly independent. The cell's size wasn't tested. Relaxation volumes come from the coarse mesh, and were up to 12% off for five interstitials, and probably about 20% for copper's vacancy, though one doubtful test gave 50%.", "host": {"name": "fcc Co", "structure": "face-centred cubic", "space_group": "Fm-3m (225)", "RPBE lattice constants, Å": [3.554, 3.554, 3.554], "RPBE bulk modulus, under a uniform stretch with no relaxation, GPa": 189, "supercell": "108 sites, about 10 Å or more from their images", "moment, μB per atom": {"RPBE": 1.71, "r²SCAN": 1.88, "PBEsol": 1.6}}, "forms": {"as an interstitial": {"solution energy, eV": {"from H₂ gas": {"static": {"RPBE": 0.31, "r²SCAN": 0.39, "PBEsol": -0.09}, "with zero-point energies": {"RPBE": 0.33, "r²SCAN": 0.41, "PBEsol": -0.07}}}, "agreement": "RPBE, r²SCAN and PBEsol put the static solution energy from H₂ gas from -0.09 to 0.39 eV, a spread of 155% of RPBE's value, and differ on its sign.", "log₁₀ of the solubility in this form": {"under H₂": {"100 °C": {"RPBE": -7.3, "r²SCAN": -8.3, "PBEsol": -1.9}, "400 °C": {"RPBE": -5.5, "r²SCAN": -6.1, "PBEsol": -2.5}, "800 °C": {"RPBE": -4.7, "r²SCAN": -5.0, "PBEsol": -2.8}}}, "RPBE's lowest form": {"form": "The guest lies 1.78 Å from the nearest site, which is one of Co.", "guest's nearest atoms' distances, Å": {"Co": [1.82, 1.82, 1.82, 1.82, 1.82, 1.82]}, "guest's Bader charge, e": -0.28, "guest's Bader volume, Å³": 2.8, "guest's moment, μB": -0.02, "change in the cell's moment, μB": -0.8, "quanta of the guest's vibrations, meV": [105, 105, 105], "relaxation volume, Å³": 1.5, "strain energy of the fixed cell, eV": 0.0, "atoms around the guest (x y z from it, Å)": "Co 0.00 0.00 -1.82; Co 0.00 0.00 1.82; Co -1.82 0.00 0.00; Co 1.82 0.00 0.00; Co 0.00 -1.82 0.00; Co 0.00 1.82 0.00; Co -1.78 -1.78 -1.78; Co -1.78 1.78 -1.78; Co 1.78 -1.78 -1.78; Co 1.78 1.78 -1.78; Co -1.78 -1.78 1.78; Co -1.78 1.78 1.78; Co 1.78 -1.78 1.78; Co 1.78 1.78 1.78"}}, "at a vacancy": {"lone vacancy's formation energy, eV": {"RPBE": 1.7, "r²SCAN": 1.73, "PBEsol": 2.01}, "solution energy, with the making of the vacancy, eV": {"from H₂ gas": {"static": {"RPBE": 1.77, "r²SCAN": 1.78, "PBEsol": 1.66}, "with zero-point energies": {"RPBE": 1.77, "r²SCAN": 1.78, "PBEsol": 1.66}}}, "binding energy, eV": {"static": {"RPBE": 0.24, "r²SCAN": 0.34, "PBEsol": 0.26}, "with zero-point energies": {"RPBE": 0.26, "r²SCAN": 0.37, "PBEsol": 0.28}}, "agreement": "RPBE, r²SCAN and PBEsol put the static binding energy from 0.24 to 0.34 eV, a spread of 42% of RPBE's value.", "log₁₀ of the vacancies per host atom that would trap half of the guests": {"100 °C": {"RPBE": -4.4, "r²SCAN": -5.8, "PBEsol": -4.7}, "400 °C": {"RPBE": -2.9, "r²SCAN": -3.7, "PBEsol": -3.0}, "800 °C": {"RPBE": -2.2, "r²SCAN": -2.7, "PBEsol": -2.3}}, "log₁₀ of the solubility in this form, with vacancies in equilibrium": {"under H₂": {"100 °C": {"RPBE": -25.8, "r²SCAN": -25.9, "PBEsol": -24.4}, "400 °C": {"RPBE": -15.4, "r²SCAN": -15.4, "PBEsol": -14.6}, "800 °C": {"RPBE": -10.5, "r²SCAN": -10.5, "PBEsol": -10.0}}}, "in RPBE": {"form": "The guest lies 1.54 Å from the nearest site, which is one of Co. Site with no atom of its own within 0.7 Å: Co (1.5 Å from the guest).", "guest's nearest atoms' distances, Å": {"Co": [1.8, 1.8, 1.8, 1.8, 2.01]}, "guest's Bader charge, e": -0.25, "guest's Bader volume, Å³": 3.8, "guest's moment, μB": -0.02, "change in the cell's moment, μB": -1.9, "quanta of the guest's vibrations, meV": [51, 108, 108], "relaxation volume, Å³": -2.3, "strain energy of the fixed cell, eV": 0.0, "atoms around the guest (x y z from it, Å)": "Co -1.79 0.22 0.00; Co 1.79 0.22 0.00; Co 0.00 0.22 -1.79; Co 0.00 0.22 1.79; Co 0.00 2.01 0.00; Co -1.77 -1.54 -1.77; Co 1.77 -1.54 -1.77; Co -1.77 -1.54 1.77; Co 1.77 -1.54 1.77; Co -1.78 2.02 -1.78; Co 1.78 2.02 -1.78; Co -1.78 2.02 1.78; Co 1.78 2.02 1.78"}}}, "run_times": ["a perfect crystal, relaxed in r²SCAN in VASP, 2 runs (1 to 2 atoms): 142 to 189 s each on 32 vCPUs (AMD EPYC, Intel Xeon).", "a perfect crystal, relaxed in PBEsol in VASP, 2 runs (1 to 2 atoms): 55 to 140 s each on 32 vCPUs (AMD EPYC).", "a perfect crystal, relaxed in RPBE in VASP, 3 runs (1 to 2 atoms): 42 to 172 s each on 32 vCPUs (AMD EPYC).", "a reference gas, relaxed in r²SCAN in VASP, with its vibrations (2 atoms): 197 s on 16 vCPUs (AMD EPYC).", "a reference gas, relaxed in PBEsol in VASP, with its vibrations (2 atoms): 195 s on 16 vCPUs (AMD EPYC).", "a reference gas, relaxed in RPBE in VASP, with its vibrations (2 atoms): 90 s on 16 vCPUs (AMD EPYC).", "single points in RPBE in VASP, with Bader charges by critic2, and RPBE's levels on the fine mesh, 5 runs (107 to 109 atoms): 2,041 to 3,916 s each on 32 vCPUs (AMD EPYC, Intel Xeon).", "a r²SCAN single point in VASP, on the coarse mesh, 5 runs (107 to 109 atoms): 3,729 to 5,831 s each on 16 vCPUs (AMD EPYC, Intel Xeon).", "a PBEsol single point in VASP, on the coarse mesh, 5 runs (107 to 109 atoms): 1,249 to 3,745 s each on 16 vCPUs (AMD EPYC, Intel Xeon).", "a search for forms and paths with the learned potential PET-OMat-S 1.0, which only proposes structures (109 atoms): 286 s on 8 vCPUs (AMD EPYC).", "a search for forms and paths with the learned potential PET-MAD-S 1.6, which only proposes structures (109 atoms): 734 s on 8 vCPUs (AMD EPYC).", "the choice of the next runs, with any further paths from the learned potential PET-OMat-S 1.0, 3 runs: 3 s each on 4 vCPUs (AMD EPYC, Intel Xeon).", "a RPBE single point in VASP, to screen a proposed structure, 7 runs (108 to 109 atoms): 942 to 1,627 s each on 16 vCPUs (AMD EPYC, Intel Xeon).", "a RPBE relaxation in VASP, with the guest's force constants, 5 runs (108 to 109 atoms): 2,064 to 3,389 s each on 32 vCPUs (AMD EPYC).", "a RPBE search for a saddle in VASP, with the guest's force constants and a descent to its ends (109 atoms): 4,908 s on 32 vCPUs (AMD EPYC).", "a search for single sites' forms with the learned potential PET-MAD-S 1.6, which only proposes structures (107 atoms): 238 s on 4 vCPUs (AMD EPYC).", "a search for single sites' forms with the learned potential PET-OMat-S 1.0, which only proposes structures (107 atoms): 130 s on 4 vCPUs (AMD EPYC).", "a RPBE relaxation in VASP (107 atoms): 1,380 s on 32 vCPUs (AMD EPYC).", "a search for the guest's forms at a vacancy with the learned potential PET-OMat-S 1.0, which only proposes structures (108 atoms): 123 s on 8 vCPUs (Intel Xeon).", "a search for the guest's forms at a vacancy with the learned potential PET-MAD-S 1.6, which only proposes structures (108 atoms): 287 s on 8 vCPUs (AMD EPYC)."]}